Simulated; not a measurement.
{"formula": "ZrTaAl6", "space_group": "P4/mmm", "property": "Bader charges", "method": {"name": "r²SCAN, with Bader's analysis of the density", "program": "our DFT code", "known_error": "In our tests on over 100 crystals, our DFT code's and VASP's mean charges of an element differed by 0.01 e in the median, and by about 0.3 e at most, in perchlorates, where our DFT code's match a calculation with all the electrons."}, "notes": ["Sites are numbered by element in the order of the structure's list, and are given only where an element's atoms differ by 0.05 e or more.", "A Bader charge is not an oxidation state: in a salt it's usually smaller, and in an alloy it also counts how the atoms share the space.", "Our own script averages the atoms' charges, and gives any maximum of the density on a bond between two like atoms of a non-metal or metalloid to those atoms.", "Electrons between the atoms, as in an electride, count as an atom's unless the density has a maximum there.", "The values leave out spin–orbit coupling."], "structure": {"cell": {"a": 3.883, "c": 8.766}, "sites": [["Zr", "1a", 0, 0, 0], ["Ta", "1d", 0.5, 0.5, 0.5], ["Al", "1b", 0, 0, 0.5], ["Al", "1c", 0.5, 0.5, 0], ["Al", "4i", 0, 0.5, 0.2572]], "relaxed_in": "r²SCAN", "starting_structure": "a guess, made by putting other elements into another crystal's structure, and relaxing or resizing it with learned potentials"}, "values": {"mean_charges_e": {"Zr": 0.8, "Ta": -0.98, "Al": 0.03}, "charges_of_unlike_sites_e": {"Al1": 0.35, "Al2": -0.28, "Al3": 0.03}, "mean_basin_volumes_Å3": {"Zr": 16.4, "Ta": 23.6, "Al": 15.4}}, "ground_state": {"method": "r²SCAN", "program": "our DFT code", "energy_above_hull_meV_per_atom": 16, "magnetic_order": "none"}, "run_times": {"this_property": ["Our DFT code, r²SCAN single point with Bader charges (8 atoms, 648 k-points): 32 s on 4 vCPUs (AMD EPYC)."]}}